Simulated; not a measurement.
{"title": "P dissolved in Ru, between its sites and at its vacancies", "series": ["Light impurities in Ru, at vacancies", "Light impurities in Ru, between the sites", "P in elemental metals, at vacancies", "P in elemental metals, between the sites"], "method": "Plane-wave PAW DFT in VASP 6.6.1, in a neutral periodic cell of the ideal crystal, of fixed size, with no spin–orbit coupling. The supercells have no spin, though PBEsol tested the guest's main structures for a moment. The learned potentials PET-OMat-S 1.0 and PET-MAD-S 1.6 proposed structures and shaped the optimiser's steps, and give none of the values. r²SCAN relaxed them with quicker settings: a coarse 3×3×2 k-mesh, a smearing of 0.2 eV, a cutoff of 400 eV, and softer PAW datasets, some with fewer semicore shells. Those also gave the guest's force constants, by central differences with the host held still. Its final energies are single points at 500 eV, with the recommended or harder datasets, on a 6×6×5 mesh in the coarse mesh's density (Harris's energy), extrapolated from a smearing of 0.1 eV to none. For those each structure was given any symmetry that it had within 0.1 Å, and stretched to those datasets' lattice, which was relaxed at 800 eV. r²SCAN+rVV10, PBEsol and RPBE gave single points at those structures on the coarse mesh, stretched to each one's own lattice (for r²SCAN+rVV10 only to first order, by the pressure), and take r²SCAN's correction for the mesh and its force constants. Each relaxed its own gases and elements.", "search": "Each potential relaxed the guest from starts all over the crystal and within 2.8 Å of each vacancy, and shook the lowest forms. r²SCAN screened the unlike low ones by single points, and relaxed the likeliest. A lower form can be missed, and the guest meets no other defect or guest. Twenty random cases were searched again, harder and from another seed but with the same potentials. They gave no lower interstitial, and one trap that was 0.04 eV lower. ", "definitions": "A solution energy is that of putting one guest atom in the crystal, in the lowest form found, and is positive where that costs energy. It's static unless it has the zero-point energies, of the guest and the gas alone. At a vacancy the guest may take the empty site or lie beside it, and the removed atom joins the host. A binding energy is that gained when an interstitial guest meets a vacancy that is already there. A solubility is the guests per host atom in equilibrium with 1 bar of each named gas, for an ideal gas and guests that don't meet. Above about −2 it only says how far the guest's activity must fall for the solution to be dilute, and any compound that the guest forms with the host would cap it. Values at a temperature count the guest's own harmonic vibrations and its equivalent places, but not the host's vibrations, expansion, melting or changes of phase, which can be worth a decade or two. A relaxation volume is the defect's swelling of the crystal at a fixed shape: the rise in the cell's pressure times its volume, over the bulk modulus for an even scaling of the perfect crystal. A free crystal's can differ much where the crystal is anisotropic or its atoms shift under pressure, and a small one even in sign. The strain energy is roughly what the even swelling would release, and hasn't been taken off.", "known_errors": "We found no sound measurement for this sort of guest and host, so these values are unchecked. In tests, a still finer mesh moved solution and binding energies by up to 0.07 eV (6%) in eight cases, harder datasets at 600 eV by up to 0.04 eV (1%) in six, and a self-consistent density moved five solution energies by up to 0.03 eV (1%). Seventeen metals' vacancies were within 3% of a second program's. The fine mesh's own correction can be 0.6 eV (20 to 60%), so the other methods, which borrow it, aren't wholly independent. The cell's size wasn't tested. Relaxation volumes come from the coarse mesh, and were up to 12% off for five interstitials, and probably about 20% for copper's vacancy, though one doubtful test gave 50%.", "doubts": ["Some of these results are doubtful; see the notes after them."], "host": {"name": "Ru", "structure": "hexagonal close-packed", "space_group": "P6_3/mmc (194)", "r²SCAN lattice constants, Å": [2.708, 2.708, 4.268], "r²SCAN bulk modulus, under a uniform stretch with no relaxation, GPa": 339, "supercell": "96 sites, about 11 Å or more from their images"}, "forms": {"as an interstitial": {"solution energy, eV": {"from P₂ gas": {"static": {"r²SCAN": 2.4, "r²SCAN+rVV10": 2.35, "PBEsol": 2.36, "RPBE": 2.45}, "with zero-point energies": {"r²SCAN": 2.47, "r²SCAN+rVV10": 2.41, "PBEsol": 2.42, "RPBE": 2.52}}, "from PH₃, leaving H₂": {"static": {"r²SCAN": 3.37, "r²SCAN+rVV10": 3.32, "PBEsol": 3.43, "RPBE": 3.25}, "with zero-point energies": {"r²SCAN": 3.23, "r²SCAN+rVV10": 3.17, "PBEsol": 3.29, "RPBE": 3.12}}}, "agreement": "r²SCAN, r²SCAN+rVV10, PBEsol and RPBE put the static solution energy from P₂ gas from 2.35 to 2.45 eV, a spread of 4% of r²SCAN's value.", "log₁₀ of the solubility in this form": {"under P₂": {"100 °C": {"r²SCAN": -38.2, "r²SCAN+rVV10": -37.5, "PBEsol": -37.6, "RPBE": -38.9}, "400 °C": {"r²SCAN": -23.5, "r²SCAN+rVV10": -23.1, "PBEsol": -23.2, "RPBE": -23.9}, "800 °C": {"r²SCAN": -16.6, "r²SCAN+rVV10": -16.4, "PBEsol": -16.4, "RPBE": -16.9}}, "under PH₃ and H₂": {"100 °C": {"r²SCAN": -44.5, "r²SCAN+rVV10": -43.8, "PBEsol": -45.3, "RPBE": -43.0}, "400 °C": {"r²SCAN": -24.6, "r²SCAN+rVV10": -24.2, "PBEsol": -25.0, "RPBE": -23.8}, "800 °C": {"r²SCAN": -15.2, "r²SCAN+rVV10": -14.9, "PBEsol": -15.5, "RPBE": -14.7}}}, "r²SCAN's lowest form": {"form": "The guest lies 1.89 Å from the nearest site, which is one of Ru.", "guest's nearest atoms' distances, Å": {"Ru": [2.14, 2.14, 2.14, 2.14, 2.14, 2.14]}, "guest's Bader charge, e": 0.21, "guest's Bader volume, Å³": 9.1, "quanta of the guest's vibrations, meV": [58, 64, 64], "relaxation volume, Å³": 18.5, "strain energy of the fixed cell, eV": 0.28, "atoms around the guest (x y z from it, Å)": "Ru 0.00 1.78 -1.19; Ru -1.54 -0.89 -1.19; Ru 1.54 -0.89 -1.19; Ru -1.54 0.89 1.19; Ru 1.54 0.89 1.19; Ru 0.00 -1.78 1.19; Ru -2.74 1.58 -1.08; Ru 2.74 1.58 -1.08; Ru 0.00 -3.16 -1.08; Ru 0.00 3.16 1.08; Ru 2.74 -1.58 1.08; Ru -2.74 -1.58 1.08"}}, "at a vacancy": {"lone vacancy's formation energy, eV": {"r²SCAN": 2.8, "r²SCAN+rVV10": 2.97, "PBEsol": 3.03, "RPBE": 2.64}, "solution energy, with the making of the vacancy, eV": {"from P₂ gas": {"static": {"r²SCAN": -0.61, "r²SCAN+rVV10": -0.81, "PBEsol": -1.0, "RPBE": -0.3}, "with zero-point energies": {"r²SCAN": -0.62, "r²SCAN+rVV10": -0.81, "PBEsol": -1.0, "RPBE": -0.3}}, "from PH₃, leaving H₂": {"static": {"r²SCAN": 0.36, "r²SCAN+rVV10": 0.17, "PBEsol": 0.07, "RPBE": 0.5}, "with zero-point energies": {"r²SCAN": 0.14, "r²SCAN+rVV10": -0.05, "PBEsol": -0.14, "RPBE": 0.3}}}, "binding energy, eV": {"static": {"r²SCAN": 5.82, "r²SCAN+rVV10": 6.12, "PBEsol": 6.39, "RPBE": 5.38}, "with zero-point energies": {"r²SCAN": 5.89, "r²SCAN+rVV10": 6.19, "PBEsol": 6.46, "RPBE": 5.46}}, "agreement": "r²SCAN, r²SCAN+rVV10, PBEsol and RPBE put the static binding energy from 5.38 to 6.39 eV, a spread of 17% of r²SCAN's value.", "log₁₀ of the vacancies per host atom that would trap half of the guests": {"100 °C": {"r²SCAN": -80.7, "r²SCAN+rVV10": -84.7, "PBEsol": -88.4, "RPBE": -74.8}, "400 °C": {"r²SCAN": -45.5, "r²SCAN+rVV10": -47.8, "PBEsol": -49.8, "RPBE": -42.3}, "800 °C": {"r²SCAN": -29.3, "r²SCAN+rVV10": -30.7, "PBEsol": -31.9, "RPBE": -27.2}}, "log₁₀ of the solubility in this form, with vacancies in equilibrium": {"under P₂": {"100 °C": {"r²SCAN": 4.6, "r²SCAN+rVV10": 7.2, "PBEsol": 9.8, "RPBE": 0.3}, "400 °C": {"r²SCAN": 1.1, "r²SCAN+rVV10": 2.5, "PBEsol": 3.9, "RPBE": -1.3}, "800 °C": {"r²SCAN": -0.5, "r²SCAN+rVV10": 0.4, "PBEsol": 1.3, "RPBE": -2.0}}, "under PH₃ and H₂": {"100 °C": {"r²SCAN": -1.7, "r²SCAN+rVV10": 0.8, "PBEsol": 2.1, "RPBE": -3.8}, "400 °C": {"r²SCAN": 0.0, "r²SCAN+rVV10": 1.4, "PBEsol": 2.1, "RPBE": -1.2}, "800 °C": {"r²SCAN": 0.9, "r²SCAN+rVV10": 1.8, "PBEsol": 2.2, "RPBE": 0.2}}}, "in r²SCAN": {"form": "The guest is on a site of Ru, 0.0 Å from its centre.", "guest's nearest atoms' distances, Å": {"Ru": [2.63, 2.63, 2.63, 2.63, 2.63, 2.63, 2.73, 2.73, 2.73, 2.73, 2.73, 2.73]}, "guest's Bader charge, e": -0.34, "guest's Bader volume, Å³": 13.6, "quanta of the guest's vibrations, meV": [12, 12, 19], "relaxation volume, Å³": -1.3, "strain energy of the fixed cell, eV": 0.0, "atoms around the guest (x y z from it, Å)": "Ru 1.34 -0.78 2.12; Ru -1.34 -0.78 2.12; Ru 0.00 1.55 2.12; Ru 1.34 -0.78 -2.12; Ru -1.34 -0.78 -2.12; Ru 0.00 1.55 -2.12; Ru 2.73 0.01 0.00; Ru -2.73 0.01 0.00; Ru -1.38 2.35 0.00; Ru 1.38 2.35 0.00; Ru 1.35 -2.37 0.00; Ru -1.35 -2.37 0.00"}}}, "notes_on_the_results": {"doubts": ["The fixed cell holds 0.28 eV of strain with the lowest interstitial, and in a larger one its energy would probably be lower by half of that or more."]}, "run_times": ["a perfect crystal, relaxed in r²SCAN in VASP, 3 runs (2 atoms): 57 to 216 s each on 32 vCPUs (AMD EPYC, Intel Xeon).", "a perfect crystal, relaxed in PBEsol in VASP, 2 runs (2 atoms): 61 to 92 s each on 32 vCPUs (AMD EPYC).", "a perfect crystal, relaxed in RPBE in VASP, 2 runs (2 atoms): 104 to 131 s each on 32 vCPUs (AMD EPYC).", "a perfect crystal, relaxed in r²SCAN+rVV10 in VASP, 2 runs (2 atoms): 146 to 169 s each on 32 vCPUs (AMD EPYC, Intel Xeon).", "a reference gas, relaxed in r²SCAN in VASP, with its vibrations, 3 runs (2 to 4 atoms): 186 to 377 s each on 16 vCPUs (AMD EPYC).", "a reference gas, relaxed in PBEsol in VASP, with its vibrations, 3 runs (2 to 4 atoms): 65 to 195 s each on 16 vCPUs (AMD EPYC, Intel Xeon).", "a reference gas, relaxed in RPBE in VASP, with its vibrations, 3 runs (2 to 4 atoms): 90 to 153 s each on 16 vCPUs (AMD EPYC).", "a reference gas, relaxed in r²SCAN+rVV10 in VASP, with its vibrations, 3 runs (2 to 4 atoms): 446 to 859 s each on 16 vCPUs (AMD EPYC).", "single points in r²SCAN and r²SCAN+rVV10 in VASP, with Bader charges by critic2, and r²SCAN's levels on the fine mesh, 6 runs (95 to 97 atoms): 4,371 to 7,869 s each on 32 vCPUs (AMD EPYC, Intel Xeon).", "a PBEsol single point in VASP, on the coarse mesh, 6 runs (95 to 97 atoms): 1,315 to 3,237 s each on 16 vCPUs (AMD EPYC, Intel Xeon).", "a RPBE single point in VASP, on the coarse mesh, 6 runs (95 to 97 atoms): 1,883 to 2,376 s each on 16 vCPUs (AMD EPYC, Intel Xeon).", "a search for forms and paths with the learned potential PET-OMat-S 1.0, which only proposes structures (97 atoms): 188 s on 8 vCPUs (Intel Xeon).", "a search for forms and paths with the learned potential PET-MAD-S 1.6, which only proposes structures (97 atoms): 637 s on 8 vCPUs (AMD EPYC).", "the choice of the next runs, with any further paths from the learned potential PET-OMat-S 1.0, 3 runs: 2 to 3 s each on 4 vCPUs (AMD EPYC, Intel Xeon).", "a r²SCAN single point in VASP, to screen a proposed structure, 8 runs (97 atoms): 928 to 1,677 s each on 16 vCPUs (AMD EPYC, Intel Xeon).", "a r²SCAN relaxation in VASP, with the guest's force constants, 2 runs (96 to 97 atoms): 2,721 to 4,825 s each on 32 vCPUs (AMD EPYC).", "a r²SCAN search for a saddle in VASP, with the guest's force constants and a descent to its ends, 2 runs (97 atoms): 5,448 to 8,839 s each on 32 vCPUs (AMD EPYC, Intel Xeon).", "PBEsol single points in VASP, with and without spin, 3 runs (96 to 97 atoms): 2,608 to 4,475 s each on 16 vCPUs (AMD EPYC, Intel Xeon).", "a search for single sites' forms with the learned potential PET-MAD-S 1.6, which only proposes structures (95 atoms): 190 s on 4 vCPUs (AMD EPYC).", "a search for single sites' forms with the learned potential PET-OMat-S 1.0, which only proposes structures (95 atoms): 109 s on 4 vCPUs (AMD EPYC).", "a r²SCAN relaxation in VASP (95 atoms): 1,667 s on 32 vCPUs (AMD EPYC).", "a search for the guest's forms at a vacancy with the learned potential PET-OMat-S 1.0, which only proposes structures (96 atoms): 86 s on 8 vCPUs (AMD EPYC).", "a search for the guest's forms at a vacancy with the learned potential PET-MAD-S 1.6, which only proposes structures (96 atoms): 166 s on 8 vCPUs (AMD EPYC)."]}